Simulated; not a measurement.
{"material": "P6/mmm NdGa₂(10-12) on P-4m2 Ga₂AsP(100) [zincblende (110)]", "family": "metals on semiconductors and insulators", "design": {"substrate": "Ga2AsP", "film": "NdGa2", "fit": 1}, "method": "One abrupt interface between two stoichiometric slabs in vacuum, at 0 K, with the film strained to the substrate. Indices are on the axes of each space group's standard setting. Each crystal was relaxed beforehand in r²SCAN+rVV10 in VASP. The learned potential PET-MAD ranked its faces and endings, and with D3 chose the arrangement, and but for magnetic metals and some other magnets set the film's thinning and inner displacements and each slab's far face, which DFT holds as they are. r²SCAN+rVV10 in our DFT code (PAW, 480 eV, dipole correction) relaxed up to 6 Å on each side of the interface, and the same atoms of each slab alone, for up to three pairs of endings. The values are those of the pair with the highest work of separation less the cost of its two cuts, which is the potential's less what the bare slabs gain in DFT. Band edges are those of the unstrained bulk crystals in HSE06, plus any spin–orbit shift from r²SCAN in VASP, lined up by the atoms' potentials in each slab's middle, and followed to the interface along any field there.", "check_against_measurements": {"summary": "The barriers were compared with published measurements on 249 pairs, whatever face was measured and with a pair's two barriers related by its measured gap, and were 0.45 eV off for electrons and 0.53 for holes (root mean square), with the largest misses on wide gaps. Their differences between two substrates under one metal beat predicting none, though for electrons only narrowly without the gaps of over 5 eV, but those between two metals on one substrate didn't: they were 0.44 eV off against 0.38, though 70% of those measured at 0.2 eV or more had the right sign. The works were compared with those of 62 pairs, mostly from liquid drops on ceramics or glass and then raised by 28% (the median by which the solid metals' calculated surface energies exceed their liquids' measured surface tensions), and were 0.76 J/m² too high on average, most of all on nitrides, SiC and diamond, and their differences were worse than predicting none (1.04 against 0.54 J/m²). The dipole is unchecked. Where two metals' barriers were calculated to differ by 0.65 eV or more, the measured difference was typically a third of that, so a ranking of metals is the calculation's, and may not hold in real contacts. The 25 electron barriers that were calculated at 0.6 eV or less, with 1.5 eV or more for holes, were 0.5 eV too low on average. About a fifth of the library was added after this comparison: most of its magnets, ordered alloys and semimetals, every crystal of over 24 atoms, and those with Pr, Nd or a noble gas. Eleven electron barriers with those metals, seven of them Cr's, were then 0.77 eV off, or 0.43 without Cr on BN, which was 2.2 eV too low. Three more were stopped unfinished.", "properties": {"electron barrier": {"bar": "missed, with an error in a change of substrate of 0.63 eV, against a bar of 0.40 and 1.31 for predicting no change", "least_change_taken_as_resolved": "0.65 eV"}, "hole barrier": {"bar": "missed, with an error in a change of substrate of 0.80 eV, against a bar of 0.40 and 1.71 for predicting no change", "least_change_taken_as_resolved": "0.8 eV"}}, "failed": {"a barrier's change between two metals on one substrate": "an error of 0.44 eV, against a bar of 0.40 and 0.38 for predicting no change", "work of separation": "an error in a change of 1.04 J/m², against a bar of 0.45 and 0.54 for predicting no change"}}, "known_limit": "Against measurements of liquid metals on crystals with a gap, this method's works of separation did worse than predicting no change. They are those of ideal, clean faces, and can be many times the measured ones, above all on diamond, SiC and nitrides.", "warnings": ["Under this face, Ga₂AsP's ordered cell has planes with unlike shares of As and P, where a random alloy's are alike. So its bare levels and the values belong to this ordering and ending, and needn't be the alloy's.", "The 4f electrons of Nd are held in the core, as for a trivalent atom, by pslibrary's PAW files with an added f projector that was set by agreement with VASP.", "Ga₂AsP is a small ordered cell, which stands for a crystal whose mixed atoms are usually disordered. Its gap and band edges may differ from a random one's by a few tenths of an eV.", "Nothing tests how far the two crystals would react in time, or whether this interface could be grown. Other faces, endings or oxygen contents can give very different values."], "caution": "Some of these results are doubtful; see the notes after them.", "substrate": {"formula": "Ga2AsP", "space_group": "P-4m2", "lattice_lengths_A": [3.912, 3.912, 5.561], "face": "(100)", "cells_in_the_ending": 1, "outer_planes_before_relaxing": "GaP, GaAs at 2.0 Å", "on_the_relaxed_bare_face": "each element's outermost atom lies at a depth of 0.0 Å for P, 0.5 Å for Ga and 2.1 Å for As", "hse06_gap_eV": 1.76, "r2scan_rvv10_gap_without_spin_orbit_coupling_eV": 1.45, "spin_orbit_coupling_included": true, "bare_ionisation_energy_eV": 5.4, "bare_electron_affinity_eV": 3.64}, "film": {"formula": "NdGa2", "space_group": "P6/mmm", "lattice_lengths_A": [4.232, 4.232, 4.293], "face": "(10-12)", "cells_in_the_ending": 1, "outer_planes_before_relaxing": "Nd, Ga at 0.6 Å, Ga at 1.2 Å, Nd at 1.9 Å", "on_the_relaxed_bare_face": "each element's outermost atom lies at a depth of 0.0 Å for Nd and 0.6 Å for Ga", "note": "The lattice lengths are the unstrained crystal's, and the bare levels the strained film's.", "bare_work_function_eV": 2.81}, "fit": "3 cells of NdGa₂(10-12) on 5 of Ga₂AsP(100), with [4-2-2-3] along [02-1], in 108.8 Å² and 183 atoms; the film is strained by +3.3% and −2.3% in the plane and −0.2% along its normal", "values": {"electron_barrier_eV": 1.1, "hole_barrier_eV": 0.66, "work_of_separation_J_per_m2": 1.73, "shortest_distance_across_A": 2.41, "interface_dipole_eV": -1.92}, "standard_errors": {}, "definitions": {"electron_barrier_eV": "The substrate's conduction edge less the Fermi level.", "hole_barrier_eV": "The Fermi level less the substrate's valence edge.", "work_of_separation_J_per_m2": "The energy to part the interface into two relaxed slabs, with the film still strained.", "shortest_distance_across_A": "The shortest distance between an atom of the substrate and one of the film.", "interface_dipole_eV": "How far joining raises the film's levels against the substrate's, from where a common vacuum level puts them."}, "search": ["the learned potential PET-MAD, with D3's dispersion, relaxed 64 placings of 4 pairs of endings, and has a work of separation of 1.75 J/m² for this one", "Ga₂AsP ends, before relaxing and in one cell of its face, in GaP, GaAs at 2.0 Å", "NdGa₂ ends, before relaxing and in one cell of its face, in Nd, Ga at 0.6 Å, Ga at 1.2 Å, Nd at 1.9 Å", "Ga₂AsP's indices are on its ordered cell's axes, and its (100) is the (110) face of its parent zincblende", "the potential has no spin, and was given La in place of Nd"], "other_endings": ["in the same DFT with Ga₂AsP ending in GaAs, GaP at 2.0 Å, which ranks 0.24 J/m² behind: electron barrier 0.88 eV, hole barrier 0.88 eV, dipole −1.68 eV and work of separation 1.48 J/m², with a bare ionisation energy of 5.38 eV for Ga₂AsP and Ga–As nearest across (its joined cell's furthest atom, of Ga, moved 1.73 Å; less sure, for a rearranged joined cell)", "in the same DFT with NdGa₂ ending in Ga, Ga at 0.6 Å, Nd at 1.2 Å, Ga at 1.9 Å, which ranks 0.51 J/m² behind: electron barrier 1.33 eV, hole barrier 0.43 eV, dipole −0.75 eV and work of separation 1.20 J/m², with a bare work function of 4.22 eV for NdGa₂ and Ga–P nearest across (its joined cell's furthest atom, of Ga, moved 0.93 Å)"], "bonding": "shortest distance across 2.41 Å (Ga–P, the film's atom first); contacts within 1.17 times their covalent radii and 0.7 Å of both atoms' shortest: Ga–P 1.8 per nm² at 2.41–2.43 Å, Ga–Ga 4.6 per nm² at 2.44–2.85 Å, Nd–P 7.4 per nm² at 2.71–3.54 Å, Nd–Ga 8.3 per nm² at 2.91–3.58 Å, Nd–As 1.8 per nm² at 3.07–3.21 Å", "structure": {"cell_A": [[-7.824, 5.561, 0.0], [-3.912, -11.122, 0.0], [0.0, 0.0, 50.4]], "symbols": "Ga As Ga P Ga As Ga P Ga As Ga P Ga As Ga P Ga As Ga P Ga As Ga P Ga As Ga P Ga As Ga P Ga As Ga P Ga As Ga P Ga As Ga P Ga As Ga P Ga As Ga P Ga As Ga P Ga As Ga P Ga As Ga P Ga As Ga P Ga As Ga P Ga As Ga P Ga As Ga P Ga As Ga P Ga As Ga P Ga As Ga P Ga As Ga P Ga As Ga P Ga As Ga P Ga As Ga P Ga As Ga P Ga As Ga P Ga As Ga P Ga Ga Nd Ga Ga Nd Ga Ga Nd Ga Ga Nd Ga Ga Nd Ga Ga Nd Ga Ga Nd Ga Ga Nd Ga Ga Nd Ga Ga Nd Ga Ga Nd Ga Ga Nd Ga Ga Nd Ga Ga Nd Ga Ga Nd Ga Ga Nd Ga Ga Nd Ga Ga Nd Ga Ga Nd Ga Ga Nd Ga Ga Nd", "substrate_atoms": 120, "positions_from_the_learned_potential_A": [[-5.87, -1.01, 8.29], [-7.82, -5.39, 7.56], [-7.82, -4.13, 9.68], [-5.86, -2.78, 9.83], [-5.86, -1.41, 11.78], [-7.82, -5.52, 11.72], [-7.82, -4.12, 13.7], [-5.87, -2.78, 13.7], [-5.87, -1.44, 15.66], [-7.82, -5.56, 15.66], [-7.82, -4.12, 17.62], [-5.87, -2.78, 17.62], [-5.87, -1.44, 19.57], [-7.82, -5.56, 19.57], [-7.82, -4.12, 21.53], [-5.87, -2.78, 21.53], [-5.87, -1.44, 23.48], [-7.82, -5.56, 23.48], [-7.82, -4.14, 25.47], [-5.85, -2.78, 25.49], [-5.89, -1.33, 27.39], [-7.85, -5.43, 27.51], [-8.43, -1.49, 30.33], [-6.18, -1.89, 29.69], [-9.78, -6.57, 8.29], [-7.82, 0.17, 7.56], [-7.82, 1.43, 9.68], [-5.86, 2.78, 9.83], [-5.86, 4.15, 11.78], [-7.82, 0.04, 11.72], [-7.82, 1.44, 13.7], [-5.87, 2.78, 13.7], [-5.87, 4.12, 15.66], [-7.82, 0.0, 15.66], [-7.82, 1.44, 17.62], [-5.87, 2.78, 17.62], [-5.87, 4.12, 19.57], [-7.82, 0.0, 19.57], [-7.82, 1.44, 21.53], [-5.87, 2.78, 21.53], [-5.87, 4.12, 23.48], [-7.82, 0.0, 23.48], [-7.85, 1.46, 25.4], [-5.88, 2.78, 25.44], [-9.79, -6.9, 27.31], [-7.93, -0.09, 27.25], [-7.83, 1.21, 29.28], [-5.93, 2.6, 29.13], [-1.96, -1.01, 8.29], [-3.91, -5.39, 7.56], [-3.91, -4.13, 9.68], [-1.95, -2.78, 9.83], [-1.95, -1.41, 11.78], [-3.91, -5.52, 11.72], [-3.91, -4.12, 13.7], [-1.96, -2.78, 13.7], [-1.96, -1.44, 15.66], [-3.91, -5.56, 15.66], [-3.91, -4.12, 17.62], [-1.96, -2.78, 17.62], [-1.96, -1.44, 19.57], [-3.91, -5.56, 19.57], [-3.91, -4.12, 21.53], [-1.96, -2.78, 21.53], [-1.96, -1.44, 23.48], [-3.91, -5.56, 23.48], [-3.9, -4.13, 25.45], [-1.97, -2.78, 25.37], [-1.85, -1.38, 27.23], [-3.87, -5.64, 27.38], [-3.56, -4.3, 29.35], [-1.71, -2.76, 29.09], [-5.87, -6.57, 8.29], [-3.91, 0.17, 7.56], [-3.91, 1.43, 9.68], [-5.86, -8.34, 9.83], [-5.86, -6.97, 11.78], [-3.91, 0.04, 11.72], [-3.91, 1.44, 13.7], [-5.87, -8.34, 13.7], [-5.87, -7.0, 15.66], [-3.91, 0.0, 15.66], [-3.91, 1.44, 17.62], [-5.87, -8.34, 17.62], [-5.87, -7.0, 19.57], [-3.91, 0.0, 19.57], [-3.91, 1.44, 21.53], [-5.87, -8.34, 21.53], [-5.87, -7.0, 23.48], [-3.91, 0.0, 23.48], [-3.92, 1.44, 25.46], [-5.86, -8.36, 25.42], [-5.96, -6.88, 27.24], [-3.85, 0.01, 27.46], [-3.89, 1.41, 29.51], [-6.19, -7.91, 29.35], [-9.78, -1.01, 8.29], [-3.91, -10.95, 7.56], [-3.91, -9.69, 9.68], [-9.78, -2.78, 9.83], [-9.78, -1.41, 11.78], [-3.91, -11.08, 11.72], [-3.91, -9.68, 13.7], [-9.78, -2.78, 13.7], [-9.78, -1.44, 15.66], [0.0, 0.0, 15.66], [-3.91, -9.68, 17.62], [-9.78, -2.78, 17.62], [-9.78, -1.44, 19.57], [0.0, 0.0, 19.57], [-3.91, -9.68, 21.53], [-9.78, -2.78, 21.53], [-9.78, -1.44, 23.48], [0.0, 0.0, 23.48], [-3.91, -9.73, 25.49], [-9.8, -2.85, 25.37], [-9.82, -1.64, 27.36], [-3.92, -10.99, 27.6], [-4.31, -9.04, 30.05], [-9.85, -3.05, 29.33], [-9.04, -4.74, 42.84], [-6.58, 4.42, 42.3], [-4.02, -9.53, 42.14], [-5.52, -6.83, 41.26], [-6.97, -8.72, 40.65], [-8.37, -6.07, 40.06], [-1.95, 0.4, 39.79], [-3.49, -1.36, 38.94], [-4.96, -7.91, 38.24], [-6.45, -5.07, 37.58], [-7.94, -6.91, 36.97], [-1.58, -0.42, 36.35], [-6.94, -8.77, 35.73], [-4.55, 0.52, 35.12], [-5.96, -5.94, 34.41], [-11.35, -5.11, 33.94], [-9.03, -4.98, 33.04], [-2.49, 1.49, 32.53], [-7.9, -6.96, 32.3], [-5.42, 2.32, 31.49], [-7.04, 4.96, 30.54], [-5.13, -2.89, 42.84], [-6.58, -4.85, 42.3], [-7.93, -2.12, 42.14], [-9.43, 0.58, 41.26], [-3.06, -6.86, 40.65], [-4.46, -4.21, 40.06], [-9.78, -3.31, 39.79], [-11.31, -5.07, 38.94], [-8.88, -0.5, 38.24], [-2.54, -3.22, 37.58], [-4.03, -5.06, 36.97], [-9.4, -4.13, 36.35], [-3.04, -6.91, 35.7], [-4.52, -8.77, 35.12], [-2.13, -4.12, 34.43], [-7.5, -3.19, 33.69], [-5.02, -3.2, 33.3], [-10.44, -2.3, 32.52], [-4.08, -4.88, 31.72], [-5.48, -6.94, 31.46], [-7.14, -4.44, 30.33], [-1.22, -1.04, 42.84], [-2.67, -2.99, 42.3], [-4.02, -0.27, 42.14], [-5.52, 2.43, 41.26], [-6.97, 0.55, 40.65], [-8.37, 3.2, 40.06], [-5.87, -1.45, 39.79], [-7.4, -3.21, 38.94], [-4.96, 1.35, 38.24], [-6.45, 4.2, 37.58], [-7.94, 2.36, 36.97], [-5.49, -2.27, 36.35], [-6.99, 0.51, 35.66], [-8.44, -1.39, 35.1], [-5.97, 3.32, 34.49], [-3.52, -1.35, 33.97], [-1.17, -1.25, 33.04], [-6.54, -0.45, 32.48], [-7.88, 2.26, 32.35], [-9.38, 0.47, 31.49], [-3.54, -1.64, 30.81]], "relaxed_positions_A": [[-5.87, -1.01, 8.29], [-7.82, -5.39, 7.56], [-7.82, -4.13, 9.68], [-5.86, -2.78, 9.83], [-5.86, -1.41, 11.78], [-7.82, -5.52, 11.72], [-7.82, -4.12, 13.7], [-5.87, -2.78, 13.7], [-5.87, -1.44, 15.66], [-7.82, -5.56, 15.66], [-7.82, -4.12, 17.62], [-5.87, -2.78, 17.62], [-5.87, -1.44, 19.57], [-7.82, -5.56, 19.57], [-7.82, -4.12, 21.53], [-5.87, -2.78, 21.53], [-5.87, -1.44, 23.48], [-7.82, -5.56, 23.48], [-7.82, -4.16, 25.49], [-5.85, -2.8, 25.5], [-5.87, -1.34, 27.4], [-7.84, -5.43, 27.56], [-8.42, -1.41, 30.34], [-6.15, -1.8, 29.75], [-9.78, -6.57, 8.29], [-7.82, 0.17, 7.56], [-7.82, 1.43, 9.68], [-5.86, 2.78, 9.83], [-5.86, 4.15, 11.78], [-7.82, 0.04, 11.72], [-7.82, 1.44, 13.7], [-5.87, 2.78, 13.7], [-5.87, 4.12, 15.66], [-7.82, 0.0, 15.66], [-7.82, 1.44, 17.62], [-5.87, 2.78, 17.62], [-5.87, 4.12, 19.57], [-7.82, 0.0, 19.57], [-7.82, 1.44, 21.53], [-5.87, 2.78, 21.53], [-5.87, 4.12, 23.48], [-7.82, 0.0, 23.48], [-7.84, 1.47, 25.4], [-5.87, 2.79, 25.44], [-9.77, -6.92, 27.34], [-7.92, -0.11, 27.23], [-7.84, 1.22, 29.24], [-5.91, 2.57, 29.17], [-1.96, -1.01, 8.29], [-3.91, -5.39, 7.56], [-3.91, -4.13, 9.68], [-1.95, -2.78, 9.83], [-1.95, -1.41, 11.78], [-3.91, -5.52, 11.72], [-3.91, -4.12, 13.7], [-1.96, -2.78, 13.7], [-1.96, -1.44, 15.66], [-3.91, -5.56, 15.66], [-3.91, -4.12, 17.62], [-1.96, -2.78, 17.62], [-1.96, -1.44, 19.57], [-3.91, -5.56, 19.57], [-3.91, -4.12, 21.53], [-1.96, -2.78, 21.53], [-1.96, -1.44, 23.48], [-3.91, -5.56, 23.48], [-3.89, -4.14, 25.46], [-1.96, -2.79, 25.37], [-1.85, -1.38, 27.23], [-3.87, -5.66, 27.4], [-3.53, -4.36, 29.38], [-1.71, -2.77, 29.09], [-5.87, -6.57, 8.29], [-3.91, 0.17, 7.56], [-3.91, 1.43, 9.68], [-5.86, -8.34, 9.83], [-5.86, -6.97, 11.78], [-3.91, 0.04, 11.72], [-3.91, 1.44, 13.7], [-5.87, -8.34, 13.7], [-5.87, -7.0, 15.66], [-3.91, 0.0, 15.66], [-3.91, 1.44, 17.62], [-5.87, -8.34, 17.62], [-5.87, -7.0, 19.57], [-3.91, 0.0, 19.57], [-3.91, 1.44, 21.53], [-5.87, -8.34, 21.53], [-5.87, -7.0, 23.48], [-3.91, 0.0, 23.48], [-3.91, 1.45, 25.46], [-5.85, -8.36, 25.43], [-5.97, -6.89, 27.26], [-3.84, 0.01, 27.44], [-3.85, 1.34, 29.56], [-6.16, -7.97, 29.34], [-9.78, -1.01, 8.29], [-3.91, -10.95, 7.56], [-3.91, -9.69, 9.68], [-9.78, -2.78, 9.83], [-9.78, -1.41, 11.78], [-3.91, -11.08, 11.72], [-3.91, -9.68, 13.7], [-9.78, -2.78, 13.7], [-9.78, -1.44, 15.66], [0.0, 0.0, 15.66], [-3.91, -9.68, 17.62], [-9.78, -2.78, 17.62], [-9.78, -1.44, 19.57], [0.0, 0.0, 19.57], [-3.91, -9.68, 21.53], [-9.78, -2.78, 21.53], [-9.78, -1.44, 23.48], [0.0, 0.0, 23.48], [-3.9, -9.74, 25.51], [-9.78, -2.85, 25.38], [-9.81, -1.66, 27.38], [-3.89, -11.02, 27.61], [-4.32, -9.14, 30.07], [-9.83, -3.03, 29.39], [-9.08, -4.7, 42.68], [-6.62, 4.46, 42.14], [-4.05, -9.49, 41.98], [-5.56, -6.79, 41.09], [-7.01, -8.68, 40.49], [-8.41, -6.03, 39.9], [-1.99, 0.44, 39.63], [-3.52, -1.32, 38.78], [-5.0, -7.87, 38.08], [-6.49, -5.03, 37.42], [-7.97, -6.87, 36.81], [-1.61, -0.38, 36.19], [-6.98, -8.68, 35.51], [-4.57, 0.58, 35.02], [-6.01, -5.89, 34.33], [-11.39, -5.06, 33.82], [-9.03, -4.97, 33.06], [-2.5, 1.52, 32.47], [-7.91, -6.88, 32.19], [-5.44, 2.36, 31.54], [-7.01, 4.97, 30.64], [-5.17, -2.85, 42.68], [-6.62, -4.8, 42.14], [-7.97, -2.08, 41.98], [-9.47, 0.62, 41.09], [-3.1, -6.82, 40.49], [-4.49, -4.17, 39.9], [-9.82, -3.27, 39.63], [-11.35, -5.03, 38.78], [-8.91, -0.46, 38.08], [-2.57, -3.18, 37.42], [-4.06, -5.02, 36.81], [-9.44, -4.09, 36.19], [-3.08, -6.85, 35.53], [-4.54, -8.72, 35.01], [-2.18, -4.06, 34.36], [-7.51, -3.13, 33.62], [-5.05, -3.15, 33.24], [-10.47, -2.25, 32.47], [-4.11, -4.88, 31.74], [-5.5, -6.91, 31.41], [-7.18, -4.32, 30.35], [-1.26, -0.99, 42.68], [-2.7, -2.95, 42.14], [-4.05, -0.22, 41.98], [-5.56, 2.48, 41.09], [-7.01, 0.59, 40.49], [-8.41, 3.24, 39.9], [-5.9, -1.41, 39.63], [-7.44, -3.17, 38.78], [-5.0, 1.4, 38.08], [-6.49, 4.24, 37.42], [-7.97, 2.4, 36.81], [-5.52, -2.23, 36.19], [-7.02, 0.58, 35.5], [-8.47, -1.34, 35.02], [-5.99, 3.39, 34.44], [-3.57, -1.29, 33.86], [-1.23, -1.22, 32.99], [-6.52, -0.41, 32.46], [-7.88, 2.29, 32.38], [-9.39, 0.51, 31.5], [-3.5, -1.66, 30.79]], "largest_force_eV_per_A": 0.04}, "notes_on_the_results": {"warnings": ["The joined cell has rearranged, moving an atom of Ga in Ga₂AsP by 3.0 Å, and another search could end elsewhere."]}, "run_times": ["structure search with the learned potential PET-MAD and D3 (183 atoms): 570 s on 16 vCPUs (AMD EPYC).", "r²SCAN+rVV10 potentials and edges of a bulk crystal in our DFT code (4 atoms): 7 s on 16 vCPUs (Intel Xeon).", "HSE06 band edges of a bulk crystal in our DFT code (4 atoms): 6 s on 16 vCPUs (AMD EPYC).", "r²SCAN+rVV10 relaxation of a slab in our DFT code, 7 runs (63 to 183 atoms): 100 to 1,697 s each on 16 vCPUs (AMD EPYC).", "r²SCAN+rVV10 single point of a slab in our DFT code, 3 runs (183 atoms): 431 to 768 s each on 60 vCPUs (Intel Xeon).", "r²SCAN+rVV10 single point of a slab in our DFT code, 4 runs (63 to 120 atoms): 147 to 409 s each on 16 vCPUs (AMD EPYC, Intel Xeon)."]}